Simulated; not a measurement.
{"formula": "Ca6Cu3Ge5", "space_group": "Cm", "property": "Bader charges", "method": {"name": "r²SCAN, with Bader's analysis of the density", "program": "our DFT code", "known_error": "In our tests on over 100 crystals, our DFT code's and VASP's mean charges of an element differed by 0.01 e in the median, and by about 0.3 e at most, in perchlorates, where our DFT code's match a calculation with all the electrons."}, "notes": ["Sites are numbered by element in the order of the structure's list, and are given only where an element's atoms differ by 0.05 e or more.", "A Bader charge is not an oxidation state: in a salt it's usually smaller, and in an alloy it also counts how the atoms share the space.", "Our own script averages the atoms' charges, and gives any maximum of the density on a bond between two like atoms of a non-metal or metalloid to those atoms.", "Electrons between the atoms, as in an electride, count as an atom's unless the density has a maximum there."], "values": {"mean_charges_e": {"Ca": 1.35, "Cu": -0.54, "Ge": -1.3}, "charges_of_unlike_sites_e": {"Cu1": -0.43, "Cu2": -0.59, "Cu3": -0.59, "Ge1": -1.31, "Ge2": -1.45, "Ge3": -1.44, "Ge4": -1.32, "Ge5": -1.0}, "mean_basin_volumes_Å3": {"Ca": 14.6, "Cu": 20.3, "Ge": 31.9}}, "structure": {"cell": {"a": 10.602, "b": 4.425, "c": 14.091, "beta": 111.2}, "sites": [["Ca", "2a", 0, 0, 0], ["Ca", "2a", 0.0577, 0, 0.5338], ["Ca", "2a", 0.1355, 0, 0.3051], ["Ca", "2a", 0.1982, 0, 0.8413], ["Ca", "2a", 0.3478, 0, 0.1577], ["Ca", "2a", 0.8505, 0, 0.6868], ["Cu", "2a", 0.3465, 0, 0.522], ["Cu", "2a", 0.4705, 0, 0.3823], ["Cu", "2a", 0.8386, 0, 0.3228], ["Ge", "2a", 0.4887, 0, 0.8427], ["Ge", "2a", 0.5567, 0, 0.6847], ["Ge", "2a", 0.642, 0, 0.1554], ["Ge", "2a", 0.7084, 0, 0.9977], ["Ge", "2a", 0.7306, 0, 0.4585]], "relaxed_in": "r²SCAN", "starting_structure": "a guess, made by putting other elements into another crystal's structure, and relaxing or resizing it with learned potentials"}, "ground_state": {"method": "r²SCAN", "program": "our DFT code", "energy_above_hull_meV_per_atom": 23, "magnetic_order": "none"}, "run_times": {"this_property": ["Our DFT code, r²SCAN single point with Bader charges (14 atoms, 288 k-points): 48 s on 16 vCPUs (AMD EPYC)."]}}